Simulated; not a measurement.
{"formula": "Ba2BiO4", "space_group": "C2", "property": "Raman spectrum", "method": {"name": "harmonic modes at Γ, from force constants, Born charges and Raman tensors by perturbation theory in r²SCAN, with Placzek's formula for a powder's areas at 532 nm and 300 K, off resonance", "program": "The DFT code, with our own scripts for the modes, their symmetries and their areas", "known_error": "In our tests on 40 insulators, half of 110 measured Raman lines were met within 1.4%, and nine in ten within 7%."}, "notes": ["Strongest means of largest area. Widths aren't calculated, and a narrow line may stand taller.", "Polar modes are given at their transverse frequencies, with only the Raman area that is scattered within about 15 cm⁻¹ of those. Their longitudinal and oblique waves scatter at other frequencies, and are left out of the lines, the total and the shares.", "The vibrations are calculated without spin–orbit coupling, which can shift them with such heavy atoms.", "Stability away from Γ wasn't calculated.", "The remaining notes are on the crystal's structure and ground state.", "The ground state's two gaps alone don't show whether spin–orbit coupling has inverted the bands."], "caution": "Some of these results are doubtful; see the notes after them.", "values": {"lines_allowed_by_symmetry": 81, "strongest_line_cm-1": null, "strongest_line_percent_of_area": null, "strongest_line_efficiency_1e-9_per_cm_per_sr": null, "total_efficiency_1e-9_per_cm_per_sr": null, "lines": [{"frequency_cm-1": 44, "symmetry": "A", "area_percent_of_strongest": null, "kinetic_energy_and_motion": "Bi 48%, Ba 42%"}, {"frequency_cm-1": 44, "symmetry": "B", "area_percent_of_strongest": null, "kinetic_energy_and_motion": "Bi 49%, Ba 40%"}, {"frequency_cm-1": 52, "symmetry": "B", "area_percent_of_strongest": null, "kinetic_energy_and_motion": "O 52%, Ba 46%"}, {"frequency_cm-1": 63, "symmetry": "A", "area_percent_of_strongest": null, "kinetic_energy_and_motion": "Ba 78%, O 20%"}, {"frequency_cm-1": 64, "symmetry": "B", "area_percent_of_strongest": null, "kinetic_energy_and_motion": "Ba 84%, O 16%"}, {"frequency_cm-1": 67, "symmetry": "A", "area_percent_of_strongest": null, "kinetic_energy_and_motion": "Ba 72%, O 24%"}, {"frequency_cm-1": 72, "symmetry": "B", "area_percent_of_strongest": null, "kinetic_energy_and_motion": "Ba 80%"}, {"frequency_cm-1": 73, "symmetry": "A", "area_percent_of_strongest": null, "kinetic_energy_and_motion": "Ba 65%, Bi 18%, O 17%"}, {"frequency_cm-1": 76, "symmetry": "B", "area_percent_of_strongest": null, "kinetic_energy_and_motion": "Ba 78%, O 17%"}, {"frequency_cm-1": 78, "symmetry": "A", "area_percent_of_strongest": null, "kinetic_energy_and_motion": "Ba 87%"}, {"frequency_cm-1": 80, "symmetry": "A", "area_percent_of_strongest": null, "kinetic_energy_and_motion": "Ba 88%"}, {"frequency_cm-1": 83, "symmetry": "B", "area_percent_of_strongest": null, "kinetic_energy_and_motion": "Ba 76%"}, {"frequency_cm-1": 84, "symmetry": "A", "area_percent_of_strongest": null, "kinetic_energy_and_motion": "Ba 65%, Bi 26%"}, {"frequency_cm-1": 90, "symmetry": "A", "area_percent_of_strongest": null, "kinetic_energy_and_motion": "Ba 47%, Bi 40%"}, {"frequency_cm-1": 91, "symmetry": "B", "area_percent_of_strongest": null, "kinetic_energy_and_motion": "Ba 50%, Bi 33%, O 17%"}, {"frequency_cm-1": 96, "symmetry": "B", "area_percent_of_strongest": null, "kinetic_energy_and_motion": "Ba 69%, Bi 17%"}, {"frequency_cm-1": 97, "symmetry": "A", "area_percent_of_strongest": null, "kinetic_energy_and_motion": "Ba 65%, O 19%, Bi 16%"}, {"frequency_cm-1": 98, "symmetry": "A", "area_percent_of_strongest": null, "kinetic_energy_and_motion": "Ba 51%, Bi 31%, O 18%"}, {"frequency_cm-1": 98, "symmetry": "B", "area_percent_of_strongest": null, "kinetic_energy_and_motion": "Ba 63%, O 29%"}, {"frequency_cm-1": 100, "symmetry": "B", "area_percent_of_strongest": null, "kinetic_energy_and_motion": "Ba 55%, Bi 24%, O 20%"}, {"frequency_cm-1": 100, "symmetry": "A", "area_percent_of_strongest": null, "kinetic_energy_and_motion": "Ba 57%, Bi 27%, O 16%"}, {"frequency_cm-1": 103, "symmetry": "A", "area_percent_of_strongest": null, "kinetic_energy_and_motion": "Ba 65%, Bi 20%"}, {"frequency_cm-1": 104, "symmetry": "B", "area_percent_of_strongest": null, "kinetic_energy_and_motion": "Ba 75%"}, {"frequency_cm-1": 107, "symmetry": "B", "area_percent_of_strongest": null, "kinetic_energy_and_motion": "Ba 71%, O 19%"}, {"frequency_cm-1": 107, "symmetry": "A", "area_percent_of_strongest": null, "kinetic_energy_and_motion": "O 53%, Ba 39%"}, {"frequency_cm-1": 108, "symmetry": "B", "area_percent_of_strongest": null, "kinetic_energy_and_motion": "Ba 45%, O 34%, Bi 20%"}, {"frequency_cm-1": 109, "symmetry": "B", "area_percent_of_strongest": null, "kinetic_energy_and_motion": "O 54%, Ba 36%"}, {"frequency_cm-1": 117, "symmetry": "A", "area_percent_of_strongest": null, "kinetic_energy_and_motion": "O 60%, Ba 33%"}, {"frequency_cm-1": 118, "symmetry": "B", "area_percent_of_strongest": null, "kinetic_energy_and_motion": "Ba 92%"}, {"frequency_cm-1": 118, "symmetry": "A", "area_percent_of_strongest": null, "kinetic_energy_and_motion": "Ba 72%, O 16%"}, {"frequency_cm-1": 124, "symmetry": "B", "area_percent_of_strongest": null, "kinetic_energy_and_motion": "Ba 43%, Bi 31%, O 26%"}, {"frequency_cm-1": 130, "symmetry": "A", "area_percent_of_strongest": null, "kinetic_energy_and_motion": "O 48%, Ba 48%"}, {"frequency_cm-1": 136, "symmetry": "A", "area_percent_of_strongest": null, "kinetic_energy_and_motion": "O 44%, Bi 34%, Ba 22%"}, {"frequency_cm-1": 140, "symmetry": "B", "area_percent_of_strongest": null, "kinetic_energy_and_motion": "Bi 53%, Ba 37%"}, {"frequency_cm-1": 145, "symmetry": "A", "area_percent_of_strongest": null, "kinetic_energy_and_motion": "Bi 49%, Ba 27%, O 24%"}, {"frequency_cm-1": 147, "symmetry": "A", "area_percent_of_strongest": null, "kinetic_energy_and_motion": "Bi 51%, O 29%, Ba 20%"}, {"frequency_cm-1": 147, "symmetry": "B", "area_percent_of_strongest": null, "kinetic_energy_and_motion": "O 51%, Bi 43%"}, {"frequency_cm-1": 149, "symmetry": "B", "area_percent_of_strongest": null, "kinetic_energy_and_motion": "O 45%, Bi 44%"}, {"frequency_cm-1": 154, "symmetry": "A", "area_percent_of_strongest": null, "kinetic_energy_and_motion": "Ba 53%, O 39%"}, {"frequency_cm-1": 159, "symmetry": "A", "area_percent_of_strongest": null, "kinetic_energy_and_motion": "O 57%, Bi 26%, Ba 18%"}, {"frequency_cm-1": 160, "symmetry": "B", "area_percent_of_strongest": null, "kinetic_energy_and_motion": "O 81%"}, {"frequency_cm-1": 176, "symmetry": "B", "area_percent_of_strongest": null, "kinetic_energy_and_motion": "O 82%"}, {"frequency_cm-1": 179, "symmetry": "A", "area_percent_of_strongest": null, "kinetic_energy_and_motion": "O 95%"}, {"frequency_cm-1": 183, "symmetry": "A", "area_percent_of_strongest": null, "kinetic_energy_and_motion": "O 82%"}, {"frequency_cm-1": 184, "symmetry": "B", "area_percent_of_strongest": null, "kinetic_energy_and_motion": "O 94%"}, {"frequency_cm-1": 192, "symmetry": "A", "area_percent_of_strongest": null, "kinetic_energy_and_motion": "O 93%"}, {"frequency_cm-1": 203, "symmetry": "B", "area_percent_of_strongest": null, "kinetic_energy_and_motion": "O 97%"}, {"frequency_cm-1": 209, "symmetry": "A", "area_percent_of_strongest": null, "kinetic_energy_and_motion": "O 93%"}, {"frequency_cm-1": 210, "symmetry": "B", "area_percent_of_strongest": null, "kinetic_energy_and_motion": "O 95%"}, {"frequency_cm-1": 214, "symmetry": "B", "area_percent_of_strongest": null, "kinetic_energy_and_motion": "O 93%"}, {"frequency_cm-1": 215, "symmetry": "A", "area_percent_of_strongest": null, "kinetic_energy_and_motion": "O 96%"}, {"frequency_cm-1": 216, "symmetry": "B", "area_percent_of_strongest": null, "kinetic_energy_and_motion": "O 98%"}, {"frequency_cm-1": 218, "symmetry": "A", "area_percent_of_strongest": null, "kinetic_energy_and_motion": "O 97%"}, {"frequency_cm-1": 249, "symmetry": "B", "area_percent_of_strongest": null, "kinetic_energy_and_motion": "O 73%, Bi 22%"}, {"frequency_cm-1": 251, "symmetry": "A", "area_percent_of_strongest": null, "kinetic_energy_and_motion": "O 58%, Bi 37%"}, {"frequency_cm-1": 251, "symmetry": "B", "area_percent_of_strongest": null, "kinetic_energy_and_motion": "O 57%, Bi 39%"}, {"frequency_cm-1": 253, "symmetry": "A", "area_percent_of_strongest": null, "kinetic_energy_and_motion": "O 59%, Bi 36%"}, {"frequency_cm-1": 257, "symmetry": "B", "area_percent_of_strongest": null, "kinetic_energy_and_motion": "O 73%, Bi 25%"}, {"frequency_cm-1": 273, "symmetry": "A", "area_percent_of_strongest": null, "kinetic_energy_and_motion": "O 95%"}, {"frequency_cm-1": 287, "symmetry": "B", "area_percent_of_strongest": null, "kinetic_energy_and_motion": "O 98%"}, {"frequency_cm-1": 288, "symmetry": "A", "area_percent_of_strongest": null, "kinetic_energy_and_motion": "O 99%"}, {"frequency_cm-1": 291, "symmetry": "B", "area_percent_of_strongest": null, "kinetic_energy_and_motion": "O 97%"}, {"frequency_cm-1": 295, "symmetry": "A", "area_percent_of_strongest": null, "kinetic_energy_and_motion": "O 98%"}, {"frequency_cm-1": 305, "symmetry": "B", "area_percent_of_strongest": null, "kinetic_energy_and_motion": "O 94%"}, {"frequency_cm-1": 328, "symmetry": "A", "area_percent_of_strongest": null, "kinetic_energy_and_motion": "O 98%"}, {"frequency_cm-1": 358, "symmetry": "B", "area_percent_of_strongest": null, "kinetic_energy_and_motion": "O 98%"}, {"frequency_cm-1": 387, "symmetry": "A", "area_percent_of_strongest": null, "kinetic_energy_and_motion": "O 98%; stretches Bi–O"}, {"frequency_cm-1": 404, "symmetry": "B", "area_percent_of_strongest": null, "kinetic_energy_and_motion": "O 100%; stretches Bi–O"}, {"frequency_cm-1": 410, "symmetry": "A", "area_percent_of_strongest": null, "kinetic_energy_and_motion": "O 99%; stretches Bi–O"}, {"frequency_cm-1": 432, "symmetry": "B", "area_percent_of_strongest": null, "kinetic_energy_and_motion": "O 96%; stretches Bi–O"}, {"frequency_cm-1": 432, "symmetry": "A", "area_percent_of_strongest": null, "kinetic_energy_and_motion": "O 96%; stretches Bi–O"}, {"frequency_cm-1": 435, "symmetry": "B", "area_percent_of_strongest": null, "kinetic_energy_and_motion": "O 97%; stretches Bi–O"}, {"frequency_cm-1": 456, "symmetry": "B", "area_percent_of_strongest": null, "kinetic_energy_and_motion": "O 96%; stretches Bi–O"}, {"frequency_cm-1": 456, "symmetry": "A", "area_percent_of_strongest": null, "kinetic_energy_and_motion": "O 96%; stretches Bi–O"}, {"frequency_cm-1": 468, "symmetry": "A", "area_percent_of_strongest": null, "kinetic_energy_and_motion": "O 95%; stretches Bi–O"}, {"frequency_cm-1": 484, "symmetry": "A", "area_percent_of_strongest": null, "kinetic_energy_and_motion": "O 96%; stretches Bi–O"}, {"frequency_cm-1": 500, "symmetry": "B", "area_percent_of_strongest": null, "kinetic_energy_and_motion": "O 100%; stretches Bi–O"}, {"frequency_cm-1": 506, "symmetry": "A", "area_percent_of_strongest": null, "kinetic_energy_and_motion": "O 100%; stretches Bi–O"}, {"frequency_cm-1": 523, "symmetry": "B", "area_percent_of_strongest": null, "kinetic_energy_and_motion": "O 99%; stretches Bi–O"}, {"frequency_cm-1": 530, "symmetry": "A", "area_percent_of_strongest": null, "kinetic_energy_and_motion": "O 100%; stretches Bi–O"}, {"frequency_cm-1": 552, "symmetry": "B", "area_percent_of_strongest": null, "kinetic_energy_and_motion": "O 98%; stretches Bi–O"}], "optical_modes_by_where_symmetry_allows_them": {"Raman and infrared": "41A + 40B"}, "mean_electronic_permittivity": 7.2}, "structure": {"cell": {"a": 27.573, "b": 6.209, "c": 6.211, "beta": 103}, "sites": [["Ba", "4c", 0.0516, 0, 0.2902], ["Ba", "4c", 0.0522, 0.5297, 0.8173], ["Ba", "4c", 0.1984, 0.0335, 0.4581], ["Ba", "4c", 0.1993, 0.5081, 0.9323], ["Bi", "4c", 0.125, 0.0197, 0.8742], ["Bi", "4c", 0.1251, 0.5166, 0.3774], ["O", "4c", 0.041, 0.5565, 0.2634], ["O", "4c", 0.0452, 0.9921, 0.8257], ["O", "4c", 0.1135, 0.258, 0.6217], ["O", "4c", 0.1252, 0.2604, 0.1154], ["O", "4c", 0.125, 0.7772, 0.6348], ["O", "4c", 0.1342, 0.779, 0.1231], ["O", "4c", 0.2045, 0.0532, 0.9211], ["O", "4c", 0.2112, 0.467, 0.5213]], "relaxed_in": "r²SCAN", "starting_structure": "a guess, made by putting other elements into another crystal's structure, and relaxing or resizing it with learned potentials"}, "ground_state": {"method": "r²SCAN", "program": "dft", "energy_above_hull_meV_per_atom": 0, "magnetic_order": "none"}, "notes_on_the_results": {"notes": ["In r²SCAN the crystal has almost no gap, so any laser would be in resonance.", "The program's own bound on the numerical error of the Raman tensors, in r²SCAN, stayed over a quarter of their largest entry on the meshes that were tried. So the lines' areas are unsettled, and nothing that rests on them counts as a value.", "Its lines under 50 cm⁻¹ aren't counted among the strongest, in the shares or in the efficiencies. They lie close to the laser's own line, and their areas go nearly as the inverse square of an unsure frequency. As calculated, and in percent of the strongest line above 50 cm⁻¹, those areas are under 1 at 44 and under 1 at 44 cm⁻¹.", "By the unsettled areas, the line of largest area above 50 cm⁻¹, at 530 cm⁻¹ and of symmetry A, has an efficiency of 322116 × 10⁻⁹ per cm and steradian, and 26% of the area of all the transverse lines above 50 cm⁻¹. Together, they have 1230612 in the same unit.", "The line at 410 cm⁻¹ is 89% as strong as the strongest, so a small error could make them change places.", "The Raman tensors hadn't settled with the k-points and the real-space grids. The DFT code bounds their error by 58% of the largest entry, and a strength goes as their square.", "With a least direct gap of only 0.87 eV in r²SCAN, the Raman strengths are rough, and in our test a gap of 1.2 eV gave ZnO the wrong strongest line. They grow fast as a gap narrows, so any error in the gap shows in them, and a laser of 2.33 eV that is near the real gap, or above it, gives other strengths, by resonance.", "The remaining notes are on the crystal's structure and ground state.", "The crystal's relaxation began in space group P1 with 28 atoms in the primitive cell, and ended within 0.03 Å of the higher symmetry of space group C2.", "In r²SCAN, a gap as narrow as this crystal's is often half the real one, or less."]}, "run_times": {"this_property": ["r²SCAN DFPT Γ-point phonons, permittivity and Born charges with their ground state (28 atoms, 50 k-points, 320-point k-mesh for the field's response in a reduced basis): 2.4 h on 16 vCPUs (AMD EPYC).", "r²SCAN DFPT Raman tensors and χ⁽²⁾ with their ground state, 2 runs (28 atoms): 60 min (32 k-points, 6×6×6 k-mesh for the field's response in a reduced basis) and 4.5 h (75 k-points, 8×8×8 k-mesh for the field's response in a reduced basis) on 32 vCPUs.", "r²SCAN DFPT Raman tensors and χ⁽²⁾ with their ground state, stopped by an error (28 atoms, 147 k-points): 58 min on 16 vCPUs (Intel Xeon).", "Together these used 230 vCPU-hours."]}}